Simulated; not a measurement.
{"formula": "V9Mo", "space_group": "C2/m", "property": "magnetic ground state among collinear orders", "method": {"name": "r²SCAN", "program": "dft", "known_error": "On metals of V to Ni other than oxides and halides in our tests, it told rightly whether a magnet has a net moment or is an antiferromagnet in 82 of 96, made strong magnets' net moments 14% too large on average, and gave moments to 13 of 22 that have no magnetic order. Its competing phases and elements may have used any of our builds. Put on one zero, their energies agreed within 0.13 meV per atom in nine of ten, but about one magnetic run in fifty ended in another state."}, "notes": ["The moments are spins alone, and a site's is that within a sphere whose radius is about 0.4 of its atom's shortest bond.", "A label such as V2 counts that element's sites, in the structure's order.", "Plain r²SCAN's moments in the antiferromagnetic metals that we tested were about right where the measured ones are large, but 1 to 2 μB too high where those are about 2 μB or less. Plain r²SCAN also gives moments, small or large, to many metals that have no magnetic order."], "caution": "Some of these results are doubtful; see the notes after them.", "structure": {"cell": {"a": 12.225, "b": 4.254, "c": 5.313, "beta": 98.01}, "sites": [["V", "2a", 0, 0, 0], ["V", "4i", 0.2017, 0, 0.4044], ["V", "4i", 0.2019, 0, 0.9064], ["V", "4i", 0.3984, 0, 0.8079], ["V", "4i", 0.3996, 0, 0.3023], ["Mo", "2c", 0, 0, 0.5]], "relaxed_in": "r²SCAN", "starting_structure": "a guess, made by putting other elements into another crystal's structure, and relaxing or resizing it with learned potentials"}, "values": {"magnetic_order": "antiferromagnetic", "kind_of_order_is_decided_in_this_method": true, "net_moment_μB_per_formula_unit": 0.0, "site_moments_μB": {"V2": [0.5, -0.5], "V3": [0.56, -0.56], "V4": [1.04, -1.04], "V5": [0.76, -0.76]}, "list_of_orders": [{"order": "the ground state's order (spins opposed in all of the V3–V4 pairs at 2.53 Å and all of the V2–V5 pairs at 2.55 Å)", "energy_meV_per_magnetic_atom": -17.9}, {"order": "parallel spins (0.2 to 0.6 μB on only 2/3 of the V)", "energy_meV_per_magnetic_atom": 0}, {"order": "spins opposed in all of the V3–V4 pairs at 2.53 Å (0.3 μB on only 7/9 of the V)", "energy_meV_per_magnetic_atom": 1.7}]}, "ground_state": {"method": "r²SCAN", "program": "dft", "energy_above_hull_meV_per_atom": 6}, "notes_on_the_results": {"notes": ["By their coarse meshes of k-points, the list's energies can be several meV off.", "Spins are opposed in all of the V3–V4 pairs at 2.53 Å and in none of the V3–V3 pairs at 2.56 Å.", "This is the lowest state found from 24 collinear starts. The list's distances and energies, per magnetic atom, are from rougher runs with fewer k-points, on one structure close to the final one. With the two compared states relaxed and with the full k-points, this state lies 12.3 meV per magnetic atom below parallel spins. The atoms that count as magnetic here are 2/3 of the V. The list leaves out further states, of which two antiferromagnets lie below parallel spins once relaxed."]}}